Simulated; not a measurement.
{"formula": "Ba4IrGa", "space_group": "C2/c", "property": "Bader charges", "method": {"name": "r²SCAN, with Bader's analysis of the density", "program": "our DFT code", "known_error": "In our tests on over 100 crystals, our DFT code's and VASP's mean charges of an element differed by 0.01 e in the median, and by about 0.3 e at most, in perchlorates, where our DFT code's match a calculation with all the electrons."}, "notes": ["Sites are numbered by element in the order of the structure's list, and are given only where an element's atoms differ by 0.05 e or more.", "A Bader charge is not an oxidation state: in a salt it's usually smaller, and in an alloy it also counts how the atoms share the space.", "Our own script averages the atoms' charges, and gives any maximum of the density on a bond between two like atoms of a non-metal or metalloid to those atoms.", "Electrons between the atoms, as in an electride, count as an atom's unless the density has a maximum there.", "The values leave out spin–orbit coupling."], "caution": "The crystal's structure or ground state is in some doubt; see the notes after the results.", "values": {"mean_charges_e": {"Ba": 0.96, "Ir": -1.8, "Ga": -2.03}, "charges_of_unlike_sites_e": {"Ba1": 0.93, "Ba2": 0.98}, "mean_basin_volumes_Å3": {"Ba": 35.6, "Ir": 35.9, "Ga": 60.2}}, "structure": {"cell": {"a": 9.206, "b": 14.404, "c": 7.438, "beta": 104.81}, "sites": [["Ba", "8f", 0.1062, 0.1602, 0.0245], ["Ba", "8f", 0.209, 0.4291, 0.4397], ["Ir", "4e", 0, 1.0029, 0.25], ["Ga", "4e", 0, 0.6393, 0.25]], "relaxed_in": "r²SCAN", "starting_structure": "a guess, made by putting other elements into a known structure and scaling its cell"}, "ground_state": {"method": "r²SCAN", "program": "our DFT code", "energy_above_hull_meV_per_atom": 91, "magnetic_order": "ferrimagnetic", "kind_of_order_is_decided_in_this_method": false}, "notes_on_the_results": {"notes": ["The remaining notes are on the crystal's structure and ground state.", "The crystal's relaxation moved far from the starting structure.", "The magnetic order is undecided, since the lowest states are too close to rank with confidence. DFT often gives a metal weak moments that the real one lacks, so this one's may not be real."]}, "run_times": {"this_property": ["Our DFT code, r²SCAN single point with Bader charges, 2 runs (12 atoms, 192 k-points, spin-polarised): 92 s to 1.8 min each on 16 vCPUs (AMD EPYC)."]}}